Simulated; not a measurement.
{"what": "One Ar atom of 25 eV hits Si(100)-(2×1), with one OH and one H on each dimer, and every OH on the same side of the row, after 3.4 exchanges per nm² of OH for Cl, along the normal, as an ion from a plasma would", "aimed_at": "point 1 of an evenly scattered sequence", "series": "Other records change one of the energy, the projectile, the angle, the aim and the surface.", "method": "Born–Oppenheimer dynamics on r²SCAN forces from plane-wave PAW DFT in VASP, at a cutoff of 400 eV, with the PAW files Si_GW, H_GW, Cl_h and Ar_GW, the Γ point, Gaussian smearing of 0.08 eV and no dipole correction. Our script moved the atoms by velocity Verlet, with a varying time step. The slab was relaxed in r²SCAN, to forces of 0.04 eV/Å, and starts at rest, with no thermal or zero-point motion. The Ar arrives as a neutral atom with 25 eV far from the surface, and stands for an ion that has been neutralised on its way in. The atoms at the slab's back are on weak springs, with friction and a mass of at least 16 daltons, so that they take up the shock as a deep solid would. Atoms over 6.1 Å to the side of the first contact have a weaker friction, which takes up what would have spread sideways, unless the projectile has touched them or they're off their sites. Spin-polarised states are tried as atoms come loose. They're also tried every 70 steps while a bond is broken. From 502 fs on, up to 32 more trials come every four steps while a recoil of B, C, N, O, S, Se, Mo or W that has been torn from its bonds has no moment, or has come back with a high spin (when a lower one is tried), and up to 20 of them every ten steps while a bond is broken and there's no spin. A torn recoil counts as loose. If a trial's state is lower, and the atom or group that gains the moment is loose, that gets the difference back as motion, having been pulled back by too high a state. Otherwise the difference is lost. Whatever comes clear of the slab is taken out of the cell, and its energy is corrected for the rest of its way by calculating it and the slab apart. The run ends 60 fs after the last atom had 1 eV or was on its way out, or at a limit of time or steps. It goes on for up to 510 fs after the hardest collision while a halogen, or a projectile heavier than He, is driven in and most of the energy is potential, since it may then rebound. This one reached its limit at 502 fs, and was continued while something was on its way out, for up to half as long again. If a bond has changed, an atom other than H is over 2 Å from its place, or the slab has gained or lost an atom, it's then relaxed with its back held, which is a sudden quench.", "surface": "The slab was cut from the bulk crystal, with 7 atomic layers and an H-capped back. The lowest 2 layers and their H are held. The best arrangements from annealing with the learned potential PET-MAD-S were at most 0.01 eV lower in DFT. The modified layer is the lowest of 6,635 structures that a search on learned potentials tried, of which r²SCAN+rVV10 in our DFT code relaxed and ranked the best. It needn't be the form that a plasma leaves. For this impact it was repeated sideways, to 2 times the area and thickened by 2.7 Å of its crystal. The cell is Si₁₄₄Cl₈H₄₀, over 236 Å², and 13.6 Å thick. Here only 64 atoms count as its back, and the rest are free. Before the impact, as judged by distance, 8 of the cell's 8 Cl atoms are already bonded to the host (as 8 SiCl).", "known_errors": "This is one trajectory, and no yield or mean. The first collision changes smoothly with the aim and the energy, but what leaves and what damage stays can change wholly with a shift of a few tenths of an Å, as a real surface's vibrations would bring. The surface is undamaged, where one under a plasma is soon disordered. The electrons stay in their ground state, so an ion's neutralisation energy and any heating of the electrons are left out. Along the part of its path that lies no more than 1 Å outside the slab, Lindhard and Scharff's formula puts the projectile's loss to them at 2.2 eV (9% of its energy), which is only a rough guide for so slow an atom. The usual cells' sizes and frictions were tested with the learned potential NEP89 and a ZBL repulsion, on 780 impacts of Ar at 25 to 75 eV on 13 surfaces, against cells of about 800 to 1,500 atoms, which for the amorphous ones were wider but no deeper. The projectile's fate was the same in 97%, and the energy that it kept differed by a mean 0.4% of the impact's. Where either cell lost an atom off its top, both lost as many in about 70%. The counts of broken bonds differed by 28% of their mean. This sort of impact hasn't been checked against measurements.", "doubts": ["Some of these results are doubtful; see the notes after them."], "depths": "Depths count down from the host's top, which is the highest atom of its own elements in the slab at rest, outside any loose molecule, and are negative above that. Bonds are judged by distance.", "first_atoms_near_the_line_of_flight_in_r²SCAN": [{"atom": "Cl", "depth_Å": -1.9, "off_the_line_by_Å": 1.39, "bonded_to": "1 Si", "its_shortest_bond_Å": 2.07, "Bader_charge_e": -0.75}, {"atom": "Si", "depth_Å": 0.05, "off_the_line_by_Å": 1.74, "bonded_to": "3 Si and 1 Cl", "its_shortest_bond_Å": 2.07, "Bader_charge_e": 0.63}, {"atom": "Si", "depth_Å": 1.24, "off_the_line_by_Å": 0.81, "bonded_to": "4 Si", "its_shortest_bond_Å": 2.35}, {"atom": "Si", "depth_Å": 2.47, "off_the_line_by_Å": 1.62, "bonded_to": "4 Si", "its_shortest_bond_Å": 2.37}], "outcome_in_r²SCAN": "The Ar is reflected, and keeps 1.67 eV (6.7% of its energy). Nothing else leaves within 533 fs. Once relaxed, atoms of the slab that have moved by over 1 Å: 1 Cl and 1 H (the deepest began 1.4 Å above the host's top). The furthest move is 3.26 Å. Bonds between its remaining atoms that are broken: 1 Si–Si and 1 Si–Cl. New ones: 1 Si–Cl (2.08 Å).", "the_trajectory_in_r²SCAN": {"fs": 533, "steps": 429, "the_projectile's_greatest_depth_Å": 1.57, "its_closest_approaches_Å": {"Cl": 1.89, "H": 2.25, "Si": 1.93}, "falls_to_a_lower_electronic_state": ["0.15 eV at 293 fs", "0.01 eV at 376 fs"], "what_came_clear": [{"what": "Ar", "through": "the top", "clear_after_fs": 533, "kinetic_energy_far_away_eV": 1.67, "degrees_from_the_normal": 40, "turned_by_degrees": 140, "cost_of_the_rest_of_its_way_when_taken_out_eV": 0.03}], "greatest_kinetic_energy_of_one_of_the_slab's_atoms_eV": {"Si": {"in_the_trajectory": 1.57, "from_a_head-on_collision_of_two_free_atoms": 24.24}, "H": {"in_the_trajectory": 0.46, "from_a_head-on_collision_of_two_free_atoms": 2.4}, "Cl": {"in_the_trajectory": 5.84, "from_a_head-on_collision_of_two_free_atoms": 24.91}}, "where_the_energy_is_at_the_end_eV": {"the_motion_of_all_that_left": 1.67, "the_motion_of_all_that_stayed": 5.83, "potential_energy": 7.01, "taken_up_by_friction": 10.42, "lost_in_changes_of_electronic_state": 0.16, "lost_by_the_total's_error": -0.11}, "some_steps": {"columns": ["fs", "the projectile's depth, Å", "its kinetic energy, eV", "its nearest atom, Å", "the slab's kinetic energy, eV", "the potential energy, eV"], "rows": [[1.2, -5.33, 25.01, "Cl 3.70", 0.0, -0.01], [7.1, -4.68, 24.95, "Cl 3.10", 0.0, 0.05], [13.0, -4.03, 24.35, "Cl 2.55", 0.01, 0.65], [19.1, -3.38, 21.44, "Cl 2.08", 0.21, 3.33], [25.9, -2.75, 16.38, "Cl 1.90", 2.29, 6.32], [33.3, -2.16, 15.96, "Cl 2.26", 5.78, 3.18], [40.7, -1.62, 15.93, "H 2.25", 7.06, 1.93], [89.3, 0.94, 8.71, "Si 2.28", 4.63, 11.59], [242.2, 0.92, 1.24, "Si 2.78", 5.96, 14.45], [384.9, -0.89, 1.13, "Si 2.90", 6.7, 10.04], [521.5, -3.81, 1.71, "H 3.49", 5.59, 7.56]]}}, "the_hardest_collision": {"about": "The step with the greatest force on the projectile, before anything had left. Its potential energy counts from the slab at rest and the projectile far away, and is a single point in each method on r²SCAN's structures. ", "fs": 25.9, "depth_Å": -2.75, "nearest_atom": "Cl", "distance_Å": 1.9, "r²SCAN_force_eV_per_Å": 17.7, "the_projectile's_kinetic_energy_eV": 16.38, "potential_energy_eV": {"r²SCAN": 6.32, "r²SCAN+rVV10": 6.22, "PBEsol": 5.81, "RPBE": 6.48, "HSE06": 6.3}, "the_methods'_spread": "0.67 eV, which is 3% of the impact's energy"}, "afterwards": {"about": "The slab was relaxed in r²SCAN to forces of 0.04 eV/Å, which can leave a few tenths of an eV of strain. The lasting energy is that of this slab, and of each atom or group that was taken out, relaxed and at rest, over the untouched slab's and the free projectile's. The other methods' are single points on r²SCAN's structures. One k-point couples the damage to its periodic images, so each method's value includes +0.17 eV, by which a shifted 2×2 mesh changes r²SCAN's on the same structures.", "lasting_energy_eV (negative is downhill)": {"r²SCAN": 2.4, "r²SCAN+rVV10": 2.35, "PBEsol": 2.15, "RPBE": 2.39}, "methods_on_its_sign": "they agree", "starting_places_with_no_like_atom_within_1_Å": "1 Cl and 1 H", "the_furthest_moves_of_over_1_Å": ["Cl from -0.62 -1.24 1.90 to -3.17 -3.13 1.17", "H from -3.23 -4.07 1.38 to -3.57 -5.87 1.68"]}, "starting_structure": {"about": "36 atoms at and beneath the first contact, relaxed in r²SCAN. All places are in Cartesian Å, with x and y from the aim, and z from the host's top. The line of flight crosses x = y = 0 at z = 3.90.", "cell": [[10.872, 10.872, 0.0], [-10.872, 10.872, 0.0], [0.0, 0.0, 27.6]], "r²SCAN_gap_on_these_k-points_eV": 1.28, "atoms": ["Cl -3.37 1.51 1.91", "Cl 2.07 -3.92 1.91", "Cl -0.62 -1.24 1.90", "H 2.21 1.37 1.38", "H -0.76 4.33 1.39", "H 4.68 -1.10 1.39", "H -3.23 -4.07 1.38", "Si 2.59 0.98 0.00", "Si 4.30 -0.72 0.00", "Si -1.14 4.72 0.00", "Si -2.84 -4.45 0.00", "Si -0.13 -1.73 -0.05", "Si 1.58 -3.44 -0.05", "Si -3.85 1.99 -0.05", "Si -2.05 2.93 -1.23", "Si 3.38 -2.51 -1.23", "Si -4.79 0.19 -1.23", "Si 0.65 -5.24 -1.23", "Si 0.65 5.63 -1.23", "Si 6.08 0.19 -1.23", "Si 0.81 0.07 -1.24", "Si -1.93 -2.67 -1.24", "Si 3.51 2.77 -1.24", "Si -0.63 1.50 -2.47", "Si -3.36 -1.23 -2.47", "Si 2.08 4.21 -2.47", "Si 2.09 -1.24 -2.73", "Si -0.62 -3.95 -2.73", "Si 4.81 1.49 -2.73", "Si -3.35 4.20 -2.73", "Si -1.99 0.13 -3.86", "Si 0.73 2.85 -3.87", "Si 3.45 0.13 -4.04", "Si 0.73 -2.59 -4.05", "Si -0.66 -1.20 -5.31", "Si 2.06 1.51 -5.31"]}, "notes_on_the_results": {"doubts": ["The run reached its limit of steps at 502 fs, and was stopped at 533, so more might yet have happened."]}, "run_times": ["r²SCAN relaxation in VASP (192 atoms): 1,140 s on 32 vCPUs (Intel Xeon).", "single points of a free atom or molecule in VASP, in several spin states (r²SCAN) (1 atoms): 32 s on 16 vCPUs (AMD EPYC).", "a leg of a r²SCAN trajectory in VASP, 8 runs (193 atoms): 1,174 to 7,473 s each on 32 vCPUs (AMD EPYC, Intel Xeon).", "single points in VASP (r²SCAN, r²SCAN+rVV10, PBEsol, RPBE), 3 runs (192 to 193 atoms): 316 to 496 s each on 32 vCPUs (AMD EPYC).", "single points of a free atom or molecule in VASP, in several spin states (r²SCAN, r²SCAN+rVV10, PBEsol, RPBE) (1 atoms): 54 s on 16 vCPUs (AMD EPYC).", "r²SCAN relaxation in VASP, after an impact (192 atoms): 1,711 s on 32 vCPUs (AMD EPYC).", "single point in VASP (r²SCAN), 2 runs (192 atoms): 441 to 478 s each on 32 vCPUs (AMD EPYC, Intel Xeon).", "r²SCAN single point in VASP, with Bader's charges by critic2 (192 atoms): 254 s on 32 vCPUs (AMD EPYC).", "single points in VASP (r²SCAN, HSE06), 2 runs (192 to 193 atoms): 1,912 to 2,034 s each on 32 vCPUs (AMD EPYC).", "single points of a free atom or molecule in VASP, in several spin states (r²SCAN, HSE06) (1 atoms): 52 s on 16 vCPUs (AMD EPYC)."]}